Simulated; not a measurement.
{"formula": "ScTa2Ir9", "space_group": "P4/mmm", "property": "orbital make-up of the electronic states", "method": {"name": "r²SCAN, with Löwdin's projections of the states", "program": "our DFT code", "known_error": "In our tests on 61 crystals, our DFT code and VASP agreed within 0.05 eV on a centre and 1 point on a share nine times in ten, but another choice of orbitals often changes a share by 10 to 60% of itself, and typically moves a centre by 0.1 eV, or by 0.3 for an early metal's d and 0.7 for a metal's p."}, "notes": ["Our DFT code projects the states on free atoms' orbitals, made orthogonal by Löwdin's method, and our own script averages over energy, so counts and shares are approximate.", "A shell's centre is the mean energy of the middle 80% of its filled states, over all its element's atoms, and its marks are the means around their 10% and 90% points. Its count includes its share of the bonds, so a formally empty shell has one too.", "Energies are from the Fermi level, and states are counted down to −12 eV, or −17 for Sc 3d and Ta 5d. A shell may have gaps between its marks, so its centre is a mean and needn't be a level. Weight in a distant band can pull a mark far out, and the centre too.", "Densities of states are of both spins, and are converged to about 5%, except beside narrow peaks and in dips. Those at the Fermi level are averaged over about 0.1 eV, so beside a steep edge they take in its tail.", "The rest of the states lies in shells that aren't named, such as most elements' outer s, or in no orbital, as between the atoms. Most metals' empty p shells aren't projected on, so their neighbours' counts and shares take in part of that weight.", "The d shell of Sc is wide enough to take in part of the neighbours' states, so its weight in the filled states and at the Fermi level can be too high.", "These states are calculated without spin–orbit coupling, which would split Ir 5d and Ta 5d."], "values": {"filled_shells": {"Sc 3d": {"electrons_per_atom": 2.0, "centre_eV": -2.64, "lower_mark_eV": -5.7, "upper_mark_eV": -0.5}, "Ta 5d": {"electrons_per_atom": 3.9, "centre_eV": -3.67, "lower_mark_eV": -6.4, "upper_mark_eV": -0.9}, "Ir 5d": {"electrons_per_atom": 7.9, "centre_eV": -3.27, "lower_mark_eV": -5.9, "upper_mark_eV": -0.9}}, "states_at_the_fermi_level_per_eV_per_atom": 0.52, "mean_states_per_eV_per_atom_in_ranges_from_the_fermi_level": {"−1.5 to 0 eV": 1.02, "−0.3 to 0 eV": 0.69, "0 to 0.3 eV": 0.43, "0 to 1.5 eV": 0.39}, "shares_at_the_fermi_level_percent": {"Ir 5d": 76, "Ta 5d": 7, "Sc 3d": 3, "the rest": 14}, "states_at_the_fermi_level_per_eV_per_atom_of_its_element": {"Sc 3d": 0.19, "Ta 5d": 0.21, "Ir 5d": 0.52}}, "structure": {"cell": {"a": 3.906, "c": 11.706}, "sites": [["Sc", "1a", 0, 0, 0], ["Ta", "2g", 0, 0, 0.3306], ["Ir", "1c", 0.5, 0.5, 0], ["Ir", "2e", 0, 0.5, 0.5], ["Ir", "2h", 0.5, 0.5, 0.3351], ["Ir", "4i", 0, 0.5, 0.1713]], "relaxed_in": "r²SCAN", "starting_structure": "a guess, made by putting other elements into another crystal's structure, and relaxing or resizing it with learned potentials"}, "ground_state": {"method": "r²SCAN", "program": "our DFT code", "energy_above_hull_meV_per_atom": 0, "magnetic_order": "none"}, "notes_on_the_results": {"notes": ["Within 1.5 eV of the Fermi level the density of states, per eV and atom and averaged over about 0.1 eV, is highest (1.38) at −1.20 eV. Within 1.5 eV of the Fermi level it is lowest (0.29) at +0.65 eV."]}, "run_times": {"this_property": ["Our DFT code, r²SCAN single point with density of states (12 atoms, 243 k-points, 1,734-point k-mesh for the density of states): 22 s on 16 vCPUs (AMD EPYC)."]}}